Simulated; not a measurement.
{"material": "P4₂/mnm TaO₂(100) on I4₁/a CaZnF₄(112)", "family": "metals on semiconductors and insulators", "design": {"substrate": "CaZnF4", "film": "TaO2", "fit": 1}, "method": "One abrupt interface between two stoichiometric slabs in vacuum, at 0 K, with the film strained to the substrate. Indices are on the axes of each space group's standard setting. Each crystal was relaxed beforehand in r²SCAN+rVV10 in VASP. The learned potential PET-MAD ranked its faces and endings, and with D3 chose the arrangement, and but for magnetic metals and some other magnets set the film's thinning and inner displacements and each slab's far face, which DFT holds as they are. r²SCAN+rVV10 in our DFT code (PAW, 480 eV, dipole correction) relaxed up to 6 Å on each side of the interface, and the same atoms of each slab alone, for up to three pairs of endings. The values are those of the pair with the highest work of separation less the cost of its two cuts, which is the potential's less what the bare slabs gain in DFT. Band edges are those of the unstrained bulk crystals in HSE06, plus any spin–orbit shift from r²SCAN in VASP, lined up by the atoms' potentials in each slab's middle, and followed to the interface along any field there.", "check_against_measurements": {"summary": "The barriers were compared with published measurements on 249 pairs, whatever face was measured and with a pair's two barriers related by its measured gap, and were 0.45 eV off for electrons and 0.53 for holes (root mean square), with the largest misses on wide gaps. Their differences between two substrates under one metal beat predicting none, though for electrons only narrowly without the gaps of over 5 eV, but those between two metals on one substrate didn't: they were 0.44 eV off against 0.38, though 70% of those measured at 0.2 eV or more had the right sign. The works were compared with those of 62 pairs, mostly from liquid drops on ceramics or glass and then raised by 28% (the median by which the solid metals' calculated surface energies exceed their liquids' measured surface tensions), and were 0.76 J/m² too high on average, most of all on nitrides, SiC and diamond, and their differences were worse than predicting none (1.04 against 0.54 J/m²). The dipole is unchecked. Where two metals' barriers were calculated to differ by 0.65 eV or more, the measured difference was typically a third of that, so a ranking of metals is the calculation's, and may not hold in real contacts. The 25 electron barriers that were calculated at 0.6 eV or less, with 1.5 eV or more for holes, were 0.5 eV too low on average. About a fifth of the library was added after this comparison: most of its magnets, ordered alloys and semimetals, every crystal of over 24 atoms, and those with Pr, Nd or a noble gas. Eleven electron barriers with those metals, seven of them Cr's, were then 0.77 eV off, or 0.43 without Cr on BN, which was 2.2 eV too low. Three more were stopped unfinished.", "properties": {"electron barrier": {"bar": "missed, with an error in a change of substrate of 0.63 eV, against a bar of 0.40 and 1.31 for predicting no change", "least_change_taken_as_resolved": "0.65 eV"}, "hole barrier": {"bar": "missed, with an error in a change of substrate of 0.80 eV, against a bar of 0.40 and 1.71 for predicting no change", "least_change_taken_as_resolved": "0.8 eV"}}, "failed": {"a barrier's change between two metals on one substrate": "an error of 0.44 eV, against a bar of 0.40 and 0.38 for predicting no change", "work of separation": "an error in a change of 1.04 J/m², against a bar of 0.45 and 0.54 for predicting no change"}}, "known_limit": "Against measurements of liquid metals on crystals with a gap, this method's works of separation did worse than predicting no change. They are those of ideal, clean faces, and can be many times the measured ones, above all on diamond, SiC and nitrides. Our DFT code often warns that a k-mesh, which is shifted off Γ, lacks the crystal's symmetry. For 107 bulk crystals with that warning, the HSE06 gaps were within 0.1 eV of VASP's. Its effect on the slabs is untested.", "warnings": ["Nothing tests how far the two crystals would react in time, or whether this interface could be grown. Other faces, endings or oxygen contents can give very different values."], "caution": "Some of these results are doubtful; see the notes after them.", "substrate": {"formula": "CaZnF4", "space_group": "I4_1/a", "lattice_lengths_A": [5.239, 5.239, 10.921], "face": "(112)", "cells_in_the_ending": 1, "outer_planes_before_relaxing": "F, F₂ at 0.4 Å, F at 0.8 Å, Ca₂Zn₂ at 1.2 Å", "on_the_relaxed_bare_face": "each element's outermost atom lies at a depth of 0.0 Å for F, 1.2 Å for Zn and 1.2 Å for Ca", "hse06_gap_eV": 7.82, "r2scan_rvv10_gap_without_spin_orbit_coupling_eV": 6.02, "spin_orbit_coupling_included": true, "bare_ionisation_energy_eV": 10.24, "bare_electron_affinity_eV": 2.42}, "film": {"formula": "TaO2", "space_group": "P4_2/mnm", "lattice_lengths_A": [4.948, 4.948, 2.853], "face": "(100)", "cells_in_the_ending": 1, "outer_planes_before_relaxing": "O, Ta at 1.1 Å, O at 2.1 Å, O at 2.5 Å", "on_the_relaxed_bare_face": "each element's outermost atom lies at a depth of 0.0 Å for O and 1.4 Å for Ta", "note": "The lattice lengths are the unstrained crystal's, and the bare levels the strained film's.", "bare_work_function_eV": 4.6}, "fit": "7 cells of TaO₂(100) on 2 of CaZnF₄(112), with [012] along [1-10], in 97.8 Å² and 249 atoms; the film is strained by +0.9% and −1.9% in the plane and +0.7% along its normal", "values": {"electron_barrier_eV": 1.24, "hole_barrier_eV": 6.59, "work_of_separation_J_per_m2": 1.52, "shortest_distance_across_A": 1.86, "interface_dipole_eV": 0.95}, "standard_errors": {}, "definitions": {"electron_barrier_eV": "The substrate's conduction edge less the Fermi level.", "hole_barrier_eV": "The Fermi level less the substrate's valence edge.", "work_of_separation_J_per_m2": "The energy to part the interface into two relaxed slabs, with the film still strained.", "shortest_distance_across_A": "The shortest distance between an atom of the substrate and one of the film.", "interface_dipole_eV": "How far joining raises the film's levels against the substrate's, from where a common vacuum level puts them."}, "search": ["the learned potential PET-MAD, with D3's dispersion, relaxed 32 placings, and has a work of separation of 1.60 J/m² for this one", "CaZnF₄ ends, before relaxing and in one cell of its face, in F, F₂ at 0.4 Å, F at 0.8 Å, Ca₂Zn₂ at 1.2 Å", "TaO₂ ends, before relaxing and in one cell of its face, in O, Ta at 1.1 Å, O at 2.1 Å, O at 2.5 Å"], "other_endings": [], "bonding": "shortest distance across 1.86 Å (O–Zn, the film's atom first); contacts within 1.17 times their covalent radii and 0.7 Å of both atoms' shortest: O–Zn 4.1 per nm² at 1.86–1.99 Å, Ta–F 7.2 per nm² at 2.00–2.36 Å, O–Ca 4.1 per nm² at 2.28–2.76 Å", "structure": {"cell_A": [[0.0, 7.41, 0.0], [-13.197, 0.0, 0.0], [0.0, 0.0, 44.8]], "symbols": "F F F F Ca Ca Zn Zn F F F F F F F F Ca Ca Zn Zn F F F F F F F F Ca Ca Zn Zn F F F F F F F F Ca Ca Zn Zn F F F F F F F F Ca Ca Zn Zn F F F F F F F F Ca Ca Zn Zn F F F F F F F F Ca Ca Zn Zn F F F F F F F F Ca Ca Zn Zn F F F F F F F F Ca Ca Zn Zn F F F F F F F F Ca Ca Zn Zn F F F F F F F F Ca Ca Zn Zn F F F F F F F F Ca Ca Zn Zn F F F F O Ta O O Ta O O Ta O O Ta O O Ta O O Ta O O Ta O O Ta O O Ta O O Ta O O Ta O O Ta O O Ta O O Ta O O Ta O O Ta O O Ta O O Ta O O Ta O O Ta O O Ta O O Ta O O Ta O O Ta O O Ta O O Ta O O Ta O O Ta O O Ta O O Ta O O Ta O O Ta O O Ta O O Ta O O Ta O", "substrate_atoms": 144, "positions_from_the_learned_potential_A": [[-2.24, 2.46, 7.12], [-6.06, 7.21, 7.89], [-2.21, 5.48, 7.58], [-6.0, 4.02, 7.88], [-0.5, 1.92, 8.3], [-3.59, 3.8, 8.24], [-0.48, 5.58, 8.31], [-4.06, 0.09, 8.79], [-4.72, 1.85, 8.6], [-2.17, 0.43, 9.14], [-4.3, 5.7, 9.29], [-1.68, 3.53, 9.54], [-0.37, 5.89, 10.25], [-4.19, 3.48, 10.73], [-0.12, 1.53, 10.56], [-4.11, 0.29, 11.0], [-5.04, 5.53, 11.45], [-1.7, 0.02, 11.38], [-5.09, 1.95, 11.44], [-1.8, 3.73, 11.44], [-2.69, 5.4, 11.81], [-6.58, 3.92, 12.18], [-2.32, 2.05, 12.25], [-6.33, 7.13, 12.59], [-4.93, 2.13, 13.34], [-2.27, 7.19, 13.71], [-4.68, 5.28, 13.71], [-1.96, 3.93, 14.17], [-2.94, 1.85, 14.5], [-6.24, 3.7, 14.5], [-2.94, 5.56, 14.5], [-6.24, 0.0, 14.5], [-0.62, 1.63, 14.83], [-4.5, 0.28, 15.29], [-0.31, 5.78, 15.29], [-4.25, 3.43, 15.66], [-2.85, 5.84, 16.41], [-0.19, 3.48, 16.78], [-2.6, 1.57, 16.78], [-6.48, 0.22, 17.24], [-0.86, 5.56, 17.57], [-4.16, 0.0, 17.57], [-0.86, 1.85, 17.57], [-4.16, 3.7, 17.57], [-5.14, 5.33, 17.9], [-2.42, 3.98, 18.35], [-4.83, 2.08, 18.36], [-2.17, 7.13, 18.72], [-0.77, 2.13, 19.47], [-4.7, 7.26, 19.81], [-0.46, 5.26, 19.98], [-4.46, 3.94, 20.37], [-5.34, 1.85, 20.61], [-2.15, 3.81, 20.66], [-5.34, 5.65, 20.57], [-1.94, 0.19, 20.51], [-3.01, 1.71, 21.04], [-0.37, 0.4, 21.58], [-2.86, 6.02, 21.23], [-0.3, 3.22, 22.05], [-5.2, 5.76, 22.55], [-3.05, 3.82, 22.93], [-4.86, 1.32, 22.95], [-1.41, 7.27, 25.37], [-3.24, 6.05, 23.45], [-6.56, 7.23, 23.59], [-3.8, 2.45, 24.1], [-7.12, 3.56, 23.77], [-1.12, 5.85, 23.19], [-5.41, 3.3, 24.97], [-12.98, 2.04, 25.13], [-3.35, 5.12, 25.46], [-8.84, 2.46, 7.12], [-12.66, 7.21, 7.89], [-8.81, 5.48, 7.58], [-12.6, 4.02, 7.88], [-7.1, 1.92, 8.3], [-10.19, 3.8, 8.24], [-7.08, 5.58, 8.31], [-10.66, 0.09, 8.79], [-11.32, 1.85, 8.6], [-8.76, 0.43, 9.14], [-10.9, 5.7, 9.29], [-8.28, 3.53, 9.54], [-6.97, 5.89, 10.25], [-10.79, 3.48, 10.73], [-6.72, 1.53, 10.56], [-10.71, 0.29, 11.0], [-11.63, 5.53, 11.45], [-8.3, 0.02, 11.38], [-11.69, 1.95, 11.44], [-8.4, 3.73, 11.44], [-9.29, 5.4, 11.81], [-13.18, 3.92, 12.18], [-8.92, 2.05, 12.25], [-12.93, 7.13, 12.59], [-11.53, 2.13, 13.34], [-8.87, 7.19, 13.71], [-11.28, 5.28, 13.71], [-8.56, 3.93, 14.17], [-9.54, 1.85, 14.5], [-12.84, 3.7, 14.5], [-9.54, 5.56, 14.5], [-12.84, 7.41, 14.5], [-7.22, 1.63, 14.83], [-11.1, 0.28, 15.29], [-6.91, 5.78, 15.29], [-10.85, 3.43, 15.66], [-9.45, 5.84, 16.41], [-6.79, 3.48, 16.78], [-9.2, 1.57, 16.78], [-13.08, 0.22, 17.24], [-7.46, 5.56, 17.57], [-10.76, 0.0, 17.57], [-7.46, 1.85, 17.57], [-10.76, 3.7, 17.57], [-11.74, 5.33, 17.9], [-9.02, 3.98, 18.35], [-11.43, 2.08, 18.36], [-8.77, 7.13, 18.72], [-7.37, 2.13, 19.47], [-11.41, 7.24, 19.85], [-7.11, 5.2, 19.94], [-11.02, 3.86, 20.42], [-12.01, 1.86, 20.59], [-8.67, 3.68, 20.58], [-11.85, 5.56, 20.59], [-8.62, 0.02, 20.61], [-9.64, 1.63, 20.95], [-6.83, 0.14, 21.34], [-9.56, 5.82, 21.27], [-6.83, 2.94, 22.03], [-11.89, 5.53, 22.66], [-9.27, 3.47, 22.93], [-11.54, 1.45, 22.81], [-8.82, 0.27, 23.11], [-9.83, 5.61, 23.59], [-13.04, 0.18, 23.8], [-9.88, 1.81, 23.59], [-0.09, 4.23, 23.6], [-7.63, 5.34, 23.24], [-10.86, 4.18, 25.13], [-7.11, 1.16, 25.23], [-8.87, 6.32, 25.51], [-10.81, 5.99, 37.68], [-12.08, 5.22, 36.43], [-8.33, 3.95, 35.74], [-11.04, 4.4, 35.07], [-9.22, 4.67, 34.04], [-9.29, 2.84, 33.07], [-10.26, 5.52, 32.61], [-12.03, 5.19, 31.56], [-8.14, 3.8, 30.54], [-11.04, 4.32, 30.13], [-9.3, 4.58, 29.13], [-9.27, 2.91, 27.99], [-10.25, 5.47, 27.64], [-11.9, 5.22, 26.53], [-7.89, 3.61, 25.57], [-12.7, 3.87, 37.68], [-0.77, 3.1, 36.43], [-10.22, 1.84, 35.74], [-12.93, 2.28, 35.07], [-11.1, 2.56, 34.04], [-11.17, 0.73, 33.07], [-12.14, 3.4, 32.61], [-0.72, 3.07, 31.56], [-10.03, 1.67, 30.48], [-12.83, 2.17, 30.09], [-11.07, 2.6, 29.03], [-11.24, 0.76, 28.03], [-12.19, 3.41, 27.51], [-0.85, 2.99, 26.59], [-9.86, 1.55, 25.46], [-8.92, 0.69, 37.68], [-10.19, 7.34, 36.43], [-6.45, 6.07, 35.74], [-9.16, 6.51, 35.07], [-7.33, 6.79, 34.04], [-7.4, 4.96, 33.07], [-8.37, 0.23, 32.61], [-10.14, 7.31, 31.56], [-6.25, 5.9, 30.54], [-9.0, 6.41, 30.1], [-7.21, 6.89, 29.13], [-7.5, 5.08, 28.11], [-8.36, 0.22, 27.72], [-10.13, 7.33, 26.68], [-6.03, 5.77, 25.65], [-5.15, 4.93, 37.68], [-6.42, 4.16, 36.43], [-2.68, 2.9, 35.74], [-5.39, 3.34, 35.07], [-3.56, 3.61, 34.04], [-3.63, 1.78, 33.07], [-4.6, 4.46, 32.61], [-6.37, 4.13, 31.56], [-2.49, 2.73, 30.49], [-5.31, 3.31, 30.11], [-3.6, 3.57, 29.07], [-3.64, 1.85, 27.95], [-4.71, 4.5, 27.6], [-6.48, 4.27, 26.72], [-2.38, 2.52, 25.38], [-7.04, 2.81, 37.68], [-8.31, 2.04, 36.43], [-4.56, 0.78, 35.74], [-7.27, 1.22, 35.07], [-5.45, 1.5, 34.04], [-5.52, 7.08, 33.07], [-6.48, 2.34, 32.61], [-8.26, 2.02, 31.56], [-4.37, 0.62, 30.49], [-7.17, 1.21, 30.13], [-5.41, 1.52, 29.05], [-5.55, 7.12, 27.98], [-6.49, 2.43, 27.56], [-8.33, 1.89, 26.64], [-4.03, 0.31, 25.25], [-3.27, 7.05, 37.68], [-4.54, 6.28, 36.43], [-0.79, 5.01, 35.74], [-3.5, 5.45, 35.07], [-1.68, 5.73, 34.04], [-1.74, 3.9, 33.07], [-2.71, 6.58, 32.61], [-4.49, 6.25, 31.56], [-0.6, 4.82, 30.53], [-3.4, 5.33, 30.09], [-1.55, 5.75, 29.07], [-1.84, 3.96, 27.97], [-2.73, 6.53, 27.71], [-4.36, 6.36, 26.62], [-0.28, 4.56, 25.46], [-1.38, 1.75, 37.68], [-2.65, 0.99, 36.43], [-12.1, 7.13, 35.74], [-1.62, 0.16, 35.07], [-12.99, 0.44, 34.04], [-13.06, 6.02, 33.07], [-0.83, 1.28, 32.61], [-2.6, 0.96, 31.56], [-11.88, 6.97, 30.51], [-1.53, 0.07, 30.17], [-13.02, 0.33, 29.08], [-13.06, 6.02, 27.89], [-0.76, 1.32, 27.66], [-2.55, 0.91, 26.63], [-11.53, 6.7, 25.28]], "relaxed_positions_A": [[-2.24, 2.46, 7.12], [-6.06, 7.21, 7.89], [-2.21, 5.48, 7.58], [-6.0, 4.02, 7.88], [-0.5, 1.92, 8.3], [-3.59, 3.8, 8.24], [-0.48, 5.58, 8.31], [-4.06, 0.09, 8.79], [-4.72, 1.85, 8.6], [-2.17, 0.43, 9.14], [-4.3, 5.7, 9.29], [-1.68, 3.53, 9.54], [-0.37, 5.89, 10.25], [-4.19, 3.48, 10.73], [-0.12, 1.53, 10.56], [-4.11, 0.29, 11.0], [-5.04, 5.53, 11.45], [-1.7, 0.02, 11.38], [-5.09, 1.95, 11.44], [-1.8, 3.73, 11.44], [-2.69, 5.4, 11.81], [-6.58, 3.92, 12.18], [-2.32, 2.05, 12.25], [-6.33, 7.13, 12.59], [-4.93, 2.13, 13.34], [-2.27, 7.19, 13.71], [-4.68, 5.28, 13.71], [-1.96, 3.93, 14.17], [-2.94, 1.85, 14.5], [-6.24, 3.7, 14.5], [-2.94, 5.56, 14.5], [-6.24, 0.0, 14.5], [-0.62, 1.63, 14.83], [-4.5, 0.28, 15.29], [-0.31, 5.78, 15.29], [-4.25, 3.43, 15.66], [-2.85, 5.84, 16.41], [-0.19, 3.48, 16.78], [-2.6, 1.57, 16.78], [-6.48, 0.22, 17.24], [-0.86, 5.56, 17.57], [-4.16, 0.0, 17.57], [-0.86, 1.85, 17.57], [-4.16, 3.7, 17.57], [-5.14, 5.33, 17.9], [-2.42, 3.98, 18.35], [-4.83, 2.08, 18.36], [-2.17, 7.13, 18.72], [-0.77, 2.13, 19.47], [-4.74, 7.26, 19.77], [-0.48, 5.25, 19.9], [-4.5, 4.0, 20.34], [-5.36, 1.87, 20.64], [-2.14, 3.87, 20.73], [-5.38, 5.69, 20.67], [-2.01, 0.24, 20.51], [-3.05, 1.78, 20.91], [-0.48, 0.44, 21.6], [-2.88, 6.06, 21.23], [-0.17, 3.24, 22.02], [-5.16, 5.78, 22.61], [-3.13, 3.81, 22.84], [-4.87, 1.31, 22.86], [-1.8, 7.37, 25.0], [-3.14, 6.05, 23.49], [-6.54, 7.19, 23.68], [-3.95, 2.52, 24.05], [-7.24, 3.57, 23.77], [-1.05, 5.61, 23.1], [-5.6, 3.25, 24.87], [-13.18, 2.13, 24.82], [-3.59, 5.06, 25.35], [-8.84, 2.46, 7.12], [-12.66, 7.21, 7.89], [-8.81, 5.48, 7.58], [-12.6, 4.02, 7.88], [-7.1, 1.92, 8.3], [-10.19, 3.8, 8.24], [-7.08, 5.58, 8.31], [-10.66, 0.09, 8.79], [-11.32, 1.85, 8.6], [-8.76, 0.43, 9.14], [-10.9, 5.7, 9.29], [-8.28, 3.53, 9.54], [-6.97, 5.89, 10.25], [-10.79, 3.48, 10.73], [-6.72, 1.53, 10.56], [-10.71, 0.29, 11.0], [-11.63, 5.53, 11.45], [-8.3, 0.02, 11.38], [-11.69, 1.95, 11.44], [-8.4, 3.73, 11.44], [-9.29, 5.4, 11.81], [-13.18, 3.92, 12.18], [-8.92, 2.05, 12.25], [-12.93, 7.13, 12.59], [-11.53, 2.13, 13.34], [-8.87, 7.19, 13.71], [-11.28, 5.28, 13.71], [-8.56, 3.93, 14.17], [-9.54, 1.85, 14.5], [-12.84, 3.7, 14.5], [-9.54, 5.56, 14.5], [-12.84, 7.41, 14.5], [-7.22, 1.63, 14.83], [-11.1, 0.28, 15.29], [-6.91, 5.78, 15.29], [-10.85, 3.43, 15.66], [-9.45, 5.84, 16.41], [-6.79, 3.48, 16.78], [-9.2, 1.57, 16.78], [-13.08, 0.22, 17.24], [-7.46, 5.56, 17.57], [-10.76, 0.0, 17.57], [-7.46, 1.85, 17.57], [-10.76, 3.7, 17.57], [-11.74, 5.33, 17.9], [-9.02, 3.98, 18.35], [-11.43, 2.08, 18.36], [-8.77, 7.13, 18.72], [-7.37, 2.13, 19.47], [-11.53, 7.23, 19.78], [-7.09, 5.17, 19.89], [-11.05, 3.88, 20.31], [-12.02, 1.86, 20.62], [-8.69, 3.69, 20.6], [-11.89, 5.57, 20.6], [-8.62, 0.04, 20.66], [-9.68, 1.64, 20.77], [-6.8, 0.08, 21.32], [-9.58, 5.82, 21.18], [-6.94, 2.9, 22.02], [-11.87, 5.67, 22.58], [-9.44, 3.45, 22.84], [-11.5, 1.18, 22.73], [-8.84, 0.3, 22.99], [-9.85, 5.61, 23.53], [-13.12, 0.07, 23.76], [-9.94, 1.79, 23.63], [0.09, 4.09, 23.7], [-7.67, 5.33, 23.09], [-11.28, 4.2, 24.8], [-7.36, 1.18, 25.14], [-9.09, 6.38, 25.41], [-11.01, 5.94, 37.66], [-12.28, 5.17, 36.41], [-8.53, 3.91, 35.72], [-11.24, 4.35, 35.05], [-9.42, 4.63, 34.02], [-9.49, 2.8, 33.05], [-10.45, 5.47, 32.59], [-12.23, 5.14, 31.54], [-8.38, 3.78, 30.53], [-11.3, 4.27, 30.04], [-9.5, 4.57, 29.12], [-9.4, 2.93, 27.96], [-10.47, 5.44, 27.53], [-12.18, 5.16, 26.57], [-8.1, 3.62, 25.5], [-12.89, 3.82, 37.66], [-0.96, 3.06, 36.41], [-10.42, 1.79, 35.72], [-13.13, 2.23, 35.05], [-11.3, 2.51, 34.02], [-11.37, 0.68, 33.05], [-12.34, 3.35, 32.59], [-0.92, 3.03, 31.54], [-10.23, 1.64, 30.44], [-13.07, 2.13, 29.98], [-11.24, 2.54, 29.01], [-11.51, 0.67, 28.03], [-12.33, 3.31, 27.36], [-1.02, 2.88, 26.49], [-10.1, 1.56, 25.47], [-9.12, 0.65, 37.66], [-10.39, 7.29, 36.41], [-6.65, 6.02, 35.72], [-9.36, 6.46, 35.05], [-7.53, 6.74, 34.02], [-7.6, 4.91, 33.05], [-8.57, 0.18, 32.59], [-10.34, 7.26, 31.54], [-6.5, 5.85, 30.54], [-9.27, 6.4, 30.05], [-7.39, 6.86, 29.14], [-7.7, 5.04, 28.09], [-8.55, 0.16, 27.69], [-10.3, 7.38, 26.7], [-6.25, 5.72, 25.62], [-5.35, 4.88, 37.66], [-6.62, 4.11, 36.41], [-2.88, 2.85, 35.72], [-5.59, 3.29, 35.05], [-3.76, 3.57, 34.02], [-3.83, 1.74, 33.05], [-4.8, 4.41, 32.59], [-6.57, 4.08, 31.54], [-2.69, 2.69, 30.48], [-5.48, 3.27, 30.04], [-3.68, 3.64, 29.04], [-3.84, 1.85, 27.96], [-4.89, 4.45, 27.53], [-6.7, 4.21, 26.73], [-2.6, 2.52, 25.37], [-7.24, 2.76, 37.66], [-8.51, 2.0, 36.41], [-4.76, 0.73, 35.72], [-7.47, 1.17, 35.05], [-5.65, 1.45, 34.02], [-5.71, 7.03, 33.05], [-6.68, 2.29, 32.59], [-8.46, 1.97, 31.54], [-4.56, 0.61, 30.5], [-7.38, 1.24, 30.08], [-5.63, 1.43, 29.05], [-5.71, 7.05, 27.98], [-6.63, 2.38, 27.51], [-8.51, 1.88, 26.65], [-4.35, 0.31, 25.27], [-3.47, 7.0, 37.66], [-4.74, 6.23, 36.41], [-0.99, 4.96, 35.72], [-3.7, 5.41, 35.05], [-1.88, 5.68, 34.02], [-1.94, 3.85, 33.05], [-2.91, 6.53, 32.59], [-4.69, 6.2, 31.54], [-0.8, 4.81, 30.53], [-3.67, 5.37, 30.06], [-1.84, 5.59, 29.04], [-1.93, 3.83, 27.9], [-2.83, 6.5, 27.52], [-4.57, 6.29, 26.59], [-0.54, 4.58, 25.52], [-1.58, 1.7, 37.66], [-2.85, 0.94, 36.41], [-12.3, 7.08, 35.72], [-1.82, 0.11, 35.05], [-13.19, 0.39, 34.02], [-13.26, 5.97, 33.05], [-1.03, 1.24, 32.59], [-2.8, 0.91, 31.54], [-12.11, 6.94, 30.5], [-1.8, 0.02, 30.06], [-13.27, 0.28, 29.09], [-13.24, 5.95, 27.94], [-0.97, 1.17, 27.49], [-2.85, 0.91, 26.62], [-11.77, 6.68, 25.42]], "largest_force_eV_per_A": 0.045}, "notes_on_the_results": {"warnings": ["The joined cell has rearranged, moving an atom of F in CaZnF₄ by 2.4 Å, and another search could end elsewhere.", "The crystals have begun to react or mix, and the values include that. These atoms have lost at least half of their shortest bonds to their own crystal, and are bonded to the other: 2 F of CaZnF₄ (from Zn to Ta) and 2 F of CaZnF₄ (from Ca to Ta)."]}, "run_times": ["structure search with the learned potential PET-MAD and D3 (249 atoms): 1,170 s on 16 vCPUs (AMD EPYC).", "r²SCAN+rVV10 potentials and edges of a bulk crystal in our DFT code (12 atoms): 9 s on 16 vCPUs (AMD EPYC).", "HSE06 band edges of a bulk crystal in our DFT code (12 atoms): 11 s on 16 vCPUs (AMD EPYC).", "r²SCAN+rVV10 relaxation of a slab in our DFT code, 4 runs (105 to 249 atoms): 102 to 2,663 s each on 16 vCPUs (AMD EPYC, Intel Xeon).", "r²SCAN+rVV10 single point of a slab in our DFT code (249 atoms): 542 s on 60 vCPUs (Intel Xeon).", "r²SCAN+rVV10 single point of a slab in our DFT code, 2 runs (105 to 144 atoms): 110 to 162 s each on 16 vCPUs (AMD EPYC)."]}